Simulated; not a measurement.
{"formula": "Pd8Pt2Zn", "space_group": "C2/m", "property": "magnetic ground state among collinear orders", "method": {"name": "r²SCAN", "program": "dft", "known_error": "On metals with no moment on V to Ni or in an f shell in our tests, it told rightly whether a magnet has a net moment or is an antiferromagnet in 4 of 7, gave moments to 7 of 18 that have no magnetic order, and made weak magnets' moments several times too large. Its competing phases and elements may have used any of our builds. Put on one zero, their energies agreed within 0.13 meV per atom in nine of ten, but about one magnetic run in fifty ended in another state."}, "notes": ["The moments are spins alone, and a site's is that within a sphere whose radius is about 0.4 of its atom's shortest bond.", "A label such as Pd1 counts that element's sites, in the structure's order.", "The values with spin–orbit coupling rest on a further run, with no atom moved and the spins started along c. All the others leave it out."], "caution": "Some of these results are doubtful; see the notes after them.", "values": {"magnetic_order": "ferromagnetic", "kind_of_order_is_decided_in_this_method": false, "net_moment_μB_per_formula_unit": 1.17, "magnetisation_T": 0.084, "site_moments_μB": {"Pd1": 0.15, "Pd2": 0.1, "Pd3": 0.11, "Pd4": 0.12, "Pt": 0.14}, "spin_polarisation_at_fermi_level_percent": -15, "with_spin_orbit": {"net_spin_moment_μB_per_formula_unit": 0.0}, "without_it_on_the_same_k_points": {"net_spin_moment_μB_per_formula_unit": 0.97}, "list_of_orders": [{"order": "parallel spins", "energy_meV_per_magnetic_atom": 0}, {"order": "no moments", "energy_meV_per_magnetic_atom": 0.1}]}, "structure": {"cell": {"a": 14.071, "b": 3.904, "c": 6.142, "beta": 105.07}, "sites": [["Pd", "4i", 0.0896, 0, 0.4469], ["Pd", "4i", 0.1805, 0, 0.9084], ["Pd", "4i", 0.3654, 0, 0.8237], ["Pd", "4i", 0.4561, 0, 0.2693], ["Pt", "4i", 0.2751, 0, 0.3673], ["Zn", "2a", 0, 0, 0]], "relaxed_in": "r²SCAN", "starting_structure": "a guess, made by putting other elements into another crystal's structure, and relaxing or resizing it with learned potentials"}, "ground_state": {"method": "r²SCAN", "program": "dft", "energy_above_hull_meV_per_atom": 7}, "notes_on_the_results": {"notes": ["By their coarse meshes of k-points, the list's energies can be several meV off.", "The polarisation is averaged over about 0.1 eV, and is negative since it favours the minority spin.", "The magnetic order is undecided, since the lowest states are too close to rank with confidence. One of them has no moments, and the values are for another. DFT often gives a metal weak moments that the real one lacks, so this one's may not be real.", "This is the lowest state found from 11 collinear starts. The list's distances and energies, per Pd or Pt atom, are from rougher runs with fewer k-points, on the structure relaxed from parallel spins. With the two compared states relaxed and with the full k-points, the best other state lies 0.4 meV per Pd or Pt atom higher.", "Its states at the Fermi level have no value with spin–orbit coupling, since the ground state and the further runs with it and without it don't all have the same net moment, which may or may not be the coupling's doing.", "The moments vanish in a run with spin–orbit coupling, so the magnetic order that is given may exist only without it."]}}